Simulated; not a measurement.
{"formula": "Hf2PdPt", "space_group": "Pmn2_1", "property": "Bader charges", "method": {"name": "r²SCAN, with Bader's analysis of the density", "program": "our DFT code", "known_error": "In our tests on over 100 crystals, our DFT code's and VASP's mean charges of an element differed by 0.01 e in the median, and by about 0.3 e at most, in perchlorates, where our DFT code's match a calculation with all the electrons."}, "notes": ["A Bader charge is not an oxidation state: in a salt it's usually smaller, and in an alloy it also counts how the atoms share the space.", "Our own script averages the atoms' charges, and gives any maximum of the density on a bond between two like atoms of a non-metal or metalloid to those atoms.", "Electrons between the atoms, as in an electride, count as an atom's unless the density has a maximum there.", "The values leave out spin–orbit coupling."], "caution": "The crystal's structure or ground state is in some doubt; see the notes after the results.", "structure": {"cell": {"a": 4.392, "b": 6.251, "c": 5.405}, "sites": [["Hf", "2a", 0, 0.0706, 0], ["Hf", "2a", 0, 0.5757, 0.2085], ["Pd", "2a", 0, 0.7014, 0.6924], ["Pt", "2a", 0, 0.2077, 0.513]], "relaxed_in": "r²SCAN", "starting_structure": "a guess, made by putting other elements into another crystal's structure, and relaxing or resizing it with learned potentials"}, "values": {"mean_charges_e": {"Hf": 1.75, "Pd": -1.45, "Pt": -2.06}, "mean_basin_volumes_Å3": {"Hf": 13.8, "Pd": 21.6, "Pt": 25.1}}, "ground_state": {"method": "r²SCAN", "program": "our DFT code", "energy_above_hull_meV_per_atom": 7, "magnetic_order": "none"}, "notes_on_the_results": {"notes": ["The remaining notes are on the crystal's structure and ground state.", "Learned potentials relaxed some other structures of this formula and put them higher, and DFT didn't calculate them, so one may still be lower."]}, "run_times": {"this_property": ["Our DFT code, r²SCAN single point with Bader charges (8 atoms, 588 k-points): 1.8 min on 4 vCPUs (Intel Xeon)."]}}